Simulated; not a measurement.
{"series": "The 180° wall on (010), with the tetragonal pattern kept and the polar layers in register, moving so that each oxygen stays within its own tetrahedron of cations, in HfO₂, with a vacancy of O, with a charge of +2, at (0.25, 0.75, 0.25) of the non-polar parent's cell", "what_changes": "the cell's width", "about": "These values are gathered from the members' own records, and the series may have further members that aren't given here. A pair of members is compared in the methods that have both. The methods disagree on it if two put it in opposite orders, each by more than any stated margin, and it's otherwise too close to tell if one is within that margin. Signs are counted likewise. A percentage is null where the mean size is within the margin. Agreement between methods doesn't show that they're right.", "quantities": [{"quantity": "the defect's binding energy to the wall, in eV", "methods_and_checks": ["Plane-wave PAW DFT at 0 K in the DFT code. The structures are r²SCAN+rVV10's, and the other methods are single points on those, scaled to their own lattices. No measured binding energy was found. In cells of 1.5 to 2.25 times the area, those of 54 cases in wurtzites changed on average by 7% of their mean size (one more took another form), three in PbTiO₃ by 27% and nine in HfO₂ by 23%."], "members": [{"member": "one defect to 53 Å²", "note": "At 2 of its places the flat wall was no minimum, and all or part of it moved with no barrier. At its lowest place the wall is partway through a step. Holding it there costs more for a larger area, so the binding depends on the defects' spacing.", "r²SCAN+rVV10": 0.592, "r²SCAN": 0.522, "PBEsol": 0.526, "LDA": 0.596, "HSE06": 0.516}, {"member": "one defect to 106 Å²", "r²SCAN+rVV10": 0.369, "r²SCAN": 0.325, "PBEsol": 0.33, "LDA": 0.38, "HSE06": 0.338}], "agreement": {"margin": 0.02, "all methods": {"on_each_member's_sign": {"agree": 2, "disagree": 0}, "on_each_pair's_order": {"agree": 1, "disagree": 0}}, "r²SCAN against r²SCAN+rVV10": {"on_each_member's_sign": {"agree": 2, "disagree": 0}, "on_each_pair's_order": {"agree": 1, "disagree": 0}, "mean_difference": -0.057, "mean_absolute_difference_as_percent_of_the_mean_size": 11.9, "mean_absolute_difference_in_changes_between_members_as_percent_of_their_mean_size": 11.7}, "PBEsol against r²SCAN+rVV10": {"on_each_member's_sign": {"agree": 2, "disagree": 0}, "on_each_pair's_order": {"agree": 1, "disagree": 0}, "mean_difference": -0.0525, "mean_absolute_difference_as_percent_of_the_mean_size": 10.9, "mean_absolute_difference_in_changes_between_members_as_percent_of_their_mean_size": 12.1}, "LDA against r²SCAN+rVV10": {"on_each_member's_sign": {"agree": 2, "disagree": 0}, "on_each_pair's_order": {"agree": 1, "disagree": 0}, "mean_difference": 0.0075, "mean_absolute_difference_as_percent_of_the_mean_size": 1.6, "mean_absolute_difference_in_changes_between_members_as_percent_of_their_mean_size": 3.1}, "HSE06 against r²SCAN+rVV10": {"on_each_member's_sign": {"agree": 2, "disagree": 0}, "on_each_pair's_order": {"agree": 1, "disagree": 0}, "mean_difference": -0.0535, "mean_absolute_difference_as_percent_of_the_mean_size": 11.1, "mean_absolute_difference_in_changes_between_members_as_percent_of_their_mean_size": 20.2}}}, {"quantity": "the highest climb to pass the defect, in the harder direction, less the clean wall's barrier, in eV", "methods_and_checks": ["Plane-wave PAW DFT at 0 K in the DFT code. The structures are r²SCAN+rVV10's, and the other methods are single points on those, scaled to their own lattices. These barriers are for a periodic cell, and none has been checked against a measurement. In AlN eight defects' effects on one changed by 100% of their mean size, on average, in a cell of twice the area."], "members": [{"member": "one defect to 53 Å²", "note": "At 2 of its places the flat wall was no minimum, and all or part of it moved with no barrier. At its lowest place the wall is partway through a step. Holding it there costs more for a larger area, so the binding depends on the defects' spacing. Switching carries the defect along, and a wall that leaves it behind wasn't calculated. The LDA's value may leave out a well halfway through the step.", "r²SCAN+rVV10": 0.613, "r²SCAN": 0.543, "PBEsol": 0.546, "LDA": 0.617, "HSE06": 0.535}, {"member": "one defect to 106 Å²", "note": "Band 2 passes a form that lies at least 8 meV below both its ends (26% of its height), which the values leave out. Switching carries the defect along, and a wall that leaves it behind wasn't calculated. The LDA's value may leave out a well halfway through the step.", "r²SCAN+rVV10": 0.382, "r²SCAN": 0.338, "PBEsol": 0.343, "LDA": 0.413, "HSE06": 0.351}], "agreement": {"margin": 0.02, "all methods": {"on_each_member's_sign": {"agree": 2, "disagree": 0}, "on_each_pair's_order": {"agree": 1, "disagree": 0}}, "r²SCAN against r²SCAN+rVV10": {"on_each_member's_sign": {"agree": 2, "disagree": 0}, "on_each_pair's_order": {"agree": 1, "disagree": 0}, "mean_difference": -0.057, "mean_absolute_difference_as_percent_of_the_mean_size": 11.5, "mean_absolute_difference_in_changes_between_members_as_percent_of_their_mean_size": 11.3}, "PBEsol against r²SCAN+rVV10": {"on_each_member's_sign": {"agree": 2, "disagree": 0}, "on_each_pair's_order": {"agree": 1, "disagree": 0}, "mean_difference": -0.053, "mean_absolute_difference_as_percent_of_the_mean_size": 10.7, "mean_absolute_difference_in_changes_between_members_as_percent_of_their_mean_size": 12.1}, "LDA against r²SCAN+rVV10": {"on_each_member's_sign": {"agree": 2, "disagree": 0}, "on_each_pair's_order": {"agree": 1, "disagree": 0}, "mean_difference": 0.0175, "mean_absolute_difference_as_percent_of_the_mean_size": 3.5, "mean_absolute_difference_in_changes_between_members_as_percent_of_their_mean_size": 11.7}, "HSE06 against r²SCAN+rVV10": {"on_each_member's_sign": {"agree": 2, "disagree": 0}, "on_each_pair's_order": {"agree": 1, "disagree": 0}, "mean_difference": -0.0545, "mean_absolute_difference_as_percent_of_the_mean_size": 11.0, "mean_absolute_difference_in_changes_between_members_as_percent_of_their_mean_size": 20.3}}}]}